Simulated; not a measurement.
{"material": "Fm-3m MgSe(100) on Pnma AlO₂H(100)", "family": "junctions of semiconductors and insulators", "design": {"substrate": "AlO2H", "film": "MgSe", "fit": 1}, "method": "One abrupt interface between two stoichiometric slabs in vacuum, at 0 K, with the film strained to the substrate. Indices are on the axes of each space group's standard setting. Each crystal was relaxed beforehand in r²SCAN+rVV10 in VASP. The learned potential PET-MAD ranked its faces and endings, and with D3 chose the arrangement, and but for magnetic metals and some other magnets set the film's thinning and inner displacements and each slab's far face, which DFT holds as they are. r²SCAN+rVV10 in our DFT code (PAW, 480 eV, dipole correction) relaxed up to 6 Å on each side of the interface, and the same atoms of each slab alone, for up to three pairs of endings. The values are those of the pair with the highest work of separation less the cost of its two cuts, which is the potential's less what the bare slabs gain in DFT. Band edges are those of the unstrained bulk crystals in HSE06, plus any spin–orbit shift from r²SCAN in VASP, lined up by the atoms' potentials in each slab's middle, and followed to the interface along any field there.", "check_against_measurements": {"summary": "The valence offsets were compared with published measurements on 103 pairs, whatever face was measured, and the conduction offsets on 40, many of them derived from measured gaps. They were 0.91 and 0.93 eV off (root mean square). Half of the valence offsets were within 0.38 eV, but 19 missed by over 1 eV, and the worst by 3.9 eV. Sorted afterwards, those with a face that is said to be made neutral by a partly filled plane, or with a warning of a field, did no better than predicting no change, and those with a gap of over 6 eV were about 1.2 eV off. The work and the dipole are unchecked. About a fifth of the library was added after this comparison: most of its magnets, ordered alloys and semimetals, every crystal of over 24 atoms, and those with Pr, Nd or a noble gas.", "properties": {"valence offset": {"bar": "missed, with a mean error in a change of 0.92 eV, against a bar of 0.35 and 1.76 for predicting no change", "least_change_taken_as_resolved": "0.95 eV"}, "conduction offset": {"bar": "missed, with a mean error in a change of 0.70 eV, against a bar of 0.35 and 1.42 for predicting no change", "least_change_taken_as_resolved": "0.95 eV"}}}, "known_limit": "Our DFT code often warns that a k-mesh, which is shifted off Γ, lacks the crystal's symmetry. For 107 bulk crystals with that warning, the HSE06 gaps were within 0.1 eV of VASP's. Its effect on the slabs is untested.", "warnings": ["Nothing tests how far the two crystals would react in time, or whether this interface could be grown. Other faces, endings or oxygen contents can give very different values."], "caution": "Some of these results are doubtful; see the notes after them.", "substrate": {"formula": "AlO2H", "space_group": "Pnma", "lattice_lengths_A": [9.377, 2.834, 4.359], "face": "(100)", "cells_in_the_ending": 1, "outer_planes_before_relaxing": "O, H at 0.3 Å, Al at 0.8 Å, O at 1.4 Å", "on_the_relaxed_bare_face": "each element's outermost atom lies at a depth of 0.0 Å for H, 0.3 Å for O and 1.4 Å for Al", "hse06_gap_eV": 7.85, "r2scan_rvv10_gap_without_spin_orbit_coupling_eV": 6.74, "spin_orbit_coupling_included": false, "bare_ionisation_energy_eV": 7.88, "bare_electron_affinity_eV": 0.03}, "film": {"formula": "MgSe", "space_group": "Fm-3m", "lattice_lengths_A": [5.451, 5.451, 5.451], "face": "(100)", "cells_in_the_ending": 1, "outer_planes_before_relaxing": "MgSe, MgSe at 2.7 Å", "on_the_relaxed_bare_face": "each element's outermost atom lies at a depth of 0.0 Å for Se and 0.2 Å for Mg", "note": "The lattice lengths are the unstrained crystal's, and the bare levels the strained film's.", "hse06_gap_eV": 2.54, "r2scan_rvv10_gap_without_spin_orbit_coupling_eV": 2.47, "spin_orbit_coupling_included": true, "bare_ionisation_energy_eV": 5.5, "bare_electron_affinity_eV": 2.97}, "fit": "5 cells of MgSe(100) on 6 of AlO₂H(100), with [031] along [010], in 74.1 Å² and 262 atoms; the film is strained by +1.2% and −1.4% in the plane and +0.3% along its normal", "values": {"valence_offset_eV": 2.7, "conduction_offset_eV": -2.61, "work_of_separation_J_per_m2": 0.33, "shortest_distance_across_A": 2.21, "interface_dipole_eV": 0.32, "alignment": "straddling (type I), with the lower conduction edge in MgSe and the higher valence edge in MgSe"}, "standard_errors": {}, "definitions": {"valence_offset_eV": "The film's valence edge less the substrate's.", "conduction_offset_eV": "The film's conduction edge less the substrate's.", "work_of_separation_J_per_m2": "The energy to part the interface into two relaxed slabs, with the film still strained.", "shortest_distance_across_A": "The shortest distance between an atom of the substrate and one of the film.", "interface_dipole_eV": "How far joining raises the film's levels against the substrate's, from where a common vacuum level puts them."}, "search": ["the learned potential PET-MAD, with D3's dispersion, relaxed 32 placings, and has a work of separation of 0.34 J/m² for this one", "AlO₂H ends, before relaxing and in one cell of its face, in O, H at 0.3 Å, Al at 0.8 Å, O at 1.4 Å", "MgSe ends, before relaxing and in one cell of its face, in MgSe, MgSe at 2.7 Å"], "other_endings": [], "bonding": "shortest distance across 2.21 Å (Mg–O, the film's atom first); contacts within 1.17 times their covalent radii and 0.7 Å of both atoms' shortest: Mg–O 1.3 per nm² at 2.21 Å", "structure": {"cell_A": [[8.502, 0.0, 0.0], [0.0, 8.719, 0.0], [0.0, 0.0, 50.4]], "symbols": "O H Al O O Al H O O H Al O O Al H O O H Al O O Al H O O H Al O O Al H O O H Al O O Al H O O H Al O O Al H O O H Al O O Al H O O H Al O O Al H O O H Al O O Al H O O H Al O O Al H O O H Al O O Al H O O H Al O O Al H O O H Al O O Al H O O H Al O O Al H O O H Al O O Al H O O H Al O O Al H O O H Al O O Al H O O H Al O O Al H O O H Al O O Al H O O H Al O O Al H O O H Al O O Al H O O H Al O O Al H O O H Al O O Al H O O H Al O O Al H O Mg Se Mg Se Mg Se Mg Se Mg Se Mg Se Mg Se Mg Se Mg Se Mg Se Mg Se Mg Se Mg Se Mg Se Mg Se Mg Se Mg Se Mg Se Mg Se Mg Se Mg Se Mg Se Mg Se Mg Se Mg Se Mg Se Mg Se Mg Se Mg Se Mg Se Mg Se Mg Se Mg Se Mg Se Mg Se", "substrate_atoms": 192, "positions_from_the_learned_potential_A": [[0.71, 0.56, 6.56], [0.71, 1.53, 6.53], [2.13, 4.17, 7.56], [0.71, 3.04, 7.97], [2.13, 0.9, 9.01], [0.71, 1.98, 9.48], [2.12, 3.99, 10.01], [2.13, 3.04, 10.33], [0.71, 1.31, 11.35], [0.71, 0.37, 11.69], [2.13, 2.38, 12.18], [0.71, 3.46, 12.7], [2.13, 1.28, 13.68], [0.71, 0.2, 14.19], [2.13, 2.55, 14.68], [2.13, 3.49, 15.03], [0.71, 0.87, 16.04], [0.71, 1.81, 16.38], [2.13, 4.16, 16.87], [0.71, 3.08, 17.39], [2.13, 0.9, 18.36], [0.71, 1.98, 18.88], [2.13, 3.99, 19.37], [2.13, 3.05, 19.72], [0.7, 1.31, 20.73], [0.71, 0.37, 21.06], [2.13, 2.39, 21.57], [0.7, 3.45, 22.07], [2.13, 1.3, 23.0], [0.73, 0.23, 23.51], [2.13, 3.11, 25.08], [2.11, 3.91, 24.54], [0.71, 4.92, 6.56], [0.71, 5.89, 6.53], [2.13, 8.53, 7.56], [0.71, 7.4, 7.97], [2.13, 5.26, 9.01], [0.71, 6.34, 9.48], [2.12, 8.35, 10.01], [2.13, 7.4, 10.33], [0.71, 5.67, 11.35], [0.71, 4.73, 11.69], [2.13, 6.74, 12.18], [0.71, 7.82, 12.7], [2.13, 5.64, 13.68], [0.71, 4.56, 14.19], [2.13, 6.91, 14.68], [2.13, 7.85, 15.03], [0.71, 5.23, 16.04], [0.71, 6.17, 16.38], [2.13, 8.52, 16.87], [0.71, 7.44, 17.39], [2.13, 5.26, 18.36], [0.71, 6.34, 18.88], [2.13, 8.35, 19.37], [2.13, 7.41, 19.72], [0.7, 5.68, 20.73], [0.7, 4.73, 21.05], [2.12, 6.74, 21.59], [0.7, 7.81, 22.12], [2.14, 5.65, 23.03], [0.72, 4.57, 23.48], [2.1, 7.66, 25.26], [2.13, 8.37, 24.6], [3.54, 0.56, 6.56], [3.54, 1.53, 6.53], [4.96, 4.17, 7.56], [3.54, 3.04, 7.97], [4.96, 0.9, 9.01], [3.54, 1.98, 9.48], [4.96, 3.99, 10.01], [4.96, 3.04, 10.33], [3.54, 1.31, 11.35], [3.54, 0.37, 11.69], [4.96, 2.38, 12.18], [3.54, 3.46, 12.7], [4.96, 1.28, 13.68], [3.54, 0.2, 14.19], [4.96, 2.55, 14.68], [4.96, 3.49, 15.03], [3.54, 0.87, 16.04], [3.54, 1.81, 16.38], [4.96, 4.16, 16.87], [3.54, 3.08, 17.39], [4.96, 0.9, 18.36], [3.54, 1.98, 18.88], [4.96, 3.99, 19.37], [4.96, 3.05, 19.72], [3.56, 1.32, 20.73], [3.54, 0.38, 21.05], [4.96, 2.39, 21.58], [3.55, 3.46, 22.06], [4.96, 1.33, 23.12], [3.54, 0.19, 23.49], [4.95, 2.74, 24.28], [4.97, 3.7, 24.47], [3.54, 4.92, 6.56], [3.54, 5.89, 6.53], [4.96, 8.53, 7.56], [3.54, 7.4, 7.97], [4.96, 5.26, 9.01], [3.54, 6.34, 9.48], [4.96, 8.35, 10.01], [4.96, 7.4, 10.33], [3.54, 5.67, 11.35], [3.54, 4.73, 11.69], [4.96, 6.74, 12.18], [3.54, 7.82, 12.7], [4.96, 5.64, 13.68], [3.54, 4.56, 14.19], [4.96, 6.91, 14.68], [4.96, 7.85, 15.03], [3.54, 5.23, 16.04], [3.54, 6.17, 16.38], [4.96, 8.52, 16.87], [3.54, 7.44, 17.39], [4.96, 5.26, 18.36], [3.54, 6.34, 18.88], [4.96, 8.35, 19.37], [4.96, 7.41, 19.72], [3.55, 5.67, 20.73], [3.54, 4.73, 21.06], [4.95, 6.73, 21.57], [3.54, 7.82, 22.06], [4.97, 5.67, 23.11], [3.54, 4.55, 23.51], [4.94, 7.07, 24.18], [4.94, 8.03, 24.39], [6.38, 0.56, 6.56], [6.38, 1.53, 6.53], [7.79, 4.17, 7.56], [6.38, 3.04, 7.97], [7.79, 0.9, 9.01], [6.38, 1.98, 9.48], [7.79, 3.99, 10.01], [7.79, 3.04, 10.33], [6.38, 1.31, 11.35], [6.38, 0.37, 11.69], [7.79, 2.38, 12.18], [6.38, 3.46, 12.7], [7.79, 1.28, 13.68], [6.38, 0.2, 14.19], [7.79, 2.55, 14.68], [7.79, 3.49, 15.03], [6.38, 0.87, 16.04], [6.38, 1.81, 16.38], [7.79, 4.16, 16.87], [6.38, 3.08, 17.39], [7.79, 0.9, 18.36], [6.38, 1.98, 18.88], [7.79, 3.99, 19.37], [7.79, 3.05, 19.72], [6.38, 1.32, 20.75], [6.37, 0.37, 21.06], [7.79, 2.37, 21.61], [6.38, 3.45, 22.08], [7.78, 1.26, 23.11], [6.35, 0.17, 23.5], [7.88, 3.05, 25.03], [7.83, 3.87, 24.52], [6.38, 4.92, 6.56], [6.38, 5.89, 6.53], [7.79, 8.53, 7.56], [6.38, 7.4, 7.97], [7.79, 5.26, 9.01], [6.38, 6.34, 9.48], [7.79, 8.35, 10.01], [7.79, 7.4, 10.33], [6.38, 5.67, 11.35], [6.38, 4.73, 11.69], [7.79, 6.74, 12.18], [6.38, 7.82, 12.7], [7.79, 5.64, 13.68], [6.38, 4.56, 14.19], [7.79, 6.91, 14.68], [7.79, 7.85, 15.03], [6.38, 5.23, 16.04], [6.38, 6.17, 16.38], [7.79, 8.52, 16.87], [6.38, 7.44, 17.39], [7.79, 5.26, 18.36], [6.38, 6.34, 18.88], [7.79, 8.35, 19.37], [7.79, 7.41, 19.72], [6.37, 5.67, 20.74], [6.38, 4.73, 21.06], [7.8, 6.74, 21.58], [6.38, 7.81, 22.07], [7.78, 5.69, 23.09], [6.38, 4.53, 23.53], [7.76, 7.12, 24.39], [7.75, 8.06, 24.67], [0.76, 4.56, 43.66], [6.71, 5.43, 43.87], [6.7, 5.43, 41.14], [0.75, 4.56, 41.03], [0.75, 4.56, 38.34], [6.7, 5.43, 38.34], [6.7, 5.43, 35.61], [0.75, 4.56, 35.61], [0.75, 4.56, 32.87], [6.7, 5.43, 32.87], [6.71, 5.5, 30.06], [0.72, 4.52, 30.18], [7.56, 8.06, 26.86], [6.67, 5.46, 27.27], [2.46, 1.07, 43.66], [8.41, 1.94, 43.87], [8.4, 1.95, 41.14], [2.45, 1.07, 41.03], [2.45, 1.07, 38.34], [8.4, 1.95, 38.34], [8.4, 1.95, 35.61], [2.45, 1.07, 35.61], [2.45, 1.07, 32.87], [8.4, 1.95, 32.87], [8.39, 1.89, 30.09], [2.44, 1.05, 30.19], [0.74, 4.54, 27.58], [8.44, 1.93, 27.17], [5.86, 2.81, 43.66], [3.31, 3.68, 43.87], [3.3, 3.69, 41.14], [5.85, 2.81, 41.03], [5.85, 2.82, 38.34], [3.3, 3.69, 38.34], [3.3, 3.69, 35.61], [5.85, 2.82, 35.61], [5.85, 2.82, 32.87], [3.3, 3.69, 32.87], [3.3, 3.68, 30.14], [5.89, 2.84, 30.17], [4.17, 6.31, 27.61], [3.29, 3.67, 27.49], [7.56, 8.05, 43.66], [5.01, 0.19, 43.87], [5.0, 0.2, 41.14], [7.55, 8.05, 41.03], [7.55, 8.05, 38.34], [5.0, 0.2, 38.34], [5.0, 0.2, 35.61], [7.55, 8.05, 35.61], [7.55, 8.05, 32.87], [5.0, 0.2, 32.87], [5.05, 0.22, 30.07], [7.56, 8.05, 30.14], [5.8, 2.86, 27.54], [5.0, 0.26, 27.38], [4.16, 6.3, 43.66], [1.61, 7.17, 43.87], [1.6, 7.18, 41.14], [4.15, 6.3, 41.03], [4.15, 6.31, 38.34], [1.6, 7.18, 38.34], [1.6, 7.18, 35.61], [4.15, 6.31, 35.61], [4.15, 6.31, 32.87], [1.6, 7.18, 32.87], [1.56, 7.17, 30.12], [4.14, 6.32, 30.2], [2.46, 1.04, 27.59], [1.6, 7.08, 27.39]], "relaxed_positions_A": [[0.71, 0.56, 6.56], [0.71, 1.53, 6.53], [2.13, 4.17, 7.56], [0.71, 3.04, 7.97], [2.13, 0.9, 9.01], [0.71, 1.98, 9.48], [2.12, 3.99, 10.01], [2.13, 3.04, 10.33], [0.71, 1.31, 11.35], [0.71, 0.37, 11.69], [2.13, 2.38, 12.18], [0.71, 3.46, 12.7], [2.13, 1.28, 13.68], [0.71, 0.2, 14.19], [2.13, 2.55, 14.68], [2.13, 3.49, 15.03], [0.71, 0.87, 16.04], [0.71, 1.81, 16.38], [2.13, 4.16, 16.87], [0.71, 3.08, 17.39], [2.13, 0.9, 18.36], [0.71, 1.98, 18.88], [2.13, 3.99, 19.37], [2.13, 3.05, 19.72], [0.7, 1.31, 20.72], [0.71, 0.37, 21.04], [2.13, 2.39, 21.58], [0.7, 3.45, 22.07], [2.13, 1.28, 22.99], [0.73, 0.23, 23.52], [2.17, 3.19, 25.18], [2.13, 3.91, 24.54], [0.71, 4.92, 6.56], [0.71, 5.89, 6.53], [2.13, 8.53, 7.56], [0.71, 7.4, 7.97], [2.13, 5.26, 9.01], [0.71, 6.34, 9.48], [2.12, 8.35, 10.01], [2.13, 7.4, 10.33], [0.71, 5.67, 11.35], [0.71, 4.73, 11.69], [2.13, 6.74, 12.18], [0.71, 7.82, 12.7], [2.13, 5.64, 13.68], [0.71, 4.56, 14.19], [2.13, 6.91, 14.68], [2.13, 7.85, 15.03], [0.71, 5.23, 16.04], [0.71, 6.17, 16.38], [2.13, 8.52, 16.87], [0.71, 7.44, 17.39], [2.13, 5.26, 18.36], [0.71, 6.34, 18.88], [2.13, 8.35, 19.37], [2.13, 7.41, 19.72], [0.7, 5.68, 20.72], [0.7, 4.73, 21.04], [2.12, 6.74, 21.59], [0.7, 7.8, 22.12], [2.14, 5.63, 23.02], [0.73, 4.56, 23.5], [2.09, 7.66, 25.27], [2.12, 8.37, 24.6], [3.54, 0.56, 6.56], [3.54, 1.53, 6.53], [4.96, 4.17, 7.56], [3.54, 3.04, 7.97], [4.96, 0.9, 9.01], [3.54, 1.98, 9.48], [4.96, 3.99, 10.01], [4.96, 3.04, 10.33], [3.54, 1.31, 11.35], [3.54, 0.37, 11.69], [4.96, 2.38, 12.18], [3.54, 3.46, 12.7], [4.96, 1.28, 13.68], [3.54, 0.2, 14.19], [4.96, 2.55, 14.68], [4.96, 3.49, 15.03], [3.54, 0.87, 16.04], [3.54, 1.81, 16.38], [4.96, 4.16, 16.87], [3.54, 3.08, 17.39], [4.96, 0.9, 18.36], [3.54, 1.98, 18.88], [4.96, 3.99, 19.37], [4.96, 3.05, 19.72], [3.56, 1.32, 20.72], [3.54, 0.38, 21.03], [4.97, 2.38, 21.58], [3.55, 3.45, 22.07], [4.96, 1.32, 23.11], [3.53, 0.19, 23.49], [4.96, 2.74, 24.29], [4.98, 3.7, 24.48], [3.54, 4.92, 6.56], [3.54, 5.89, 6.53], [4.96, 8.53, 7.56], [3.54, 7.4, 7.97], [4.96, 5.26, 9.01], [3.54, 6.34, 9.48], [4.96, 8.35, 10.01], [4.96, 7.4, 10.33], [3.54, 5.67, 11.35], [3.54, 4.73, 11.69], [4.96, 6.74, 12.18], [3.54, 7.82, 12.7], [4.96, 5.64, 13.68], [3.54, 4.56, 14.19], [4.96, 6.91, 14.68], [4.96, 7.85, 15.03], [3.54, 5.23, 16.04], [3.54, 6.17, 16.38], [4.96, 8.52, 16.87], [3.54, 7.44, 17.39], [4.96, 5.26, 18.36], [3.54, 6.34, 18.88], [4.96, 8.35, 19.37], [4.96, 7.41, 19.72], [3.56, 5.68, 20.72], [3.54, 4.73, 21.04], [4.96, 6.73, 21.59], [3.54, 7.81, 22.06], [4.97, 5.66, 23.11], [3.55, 4.54, 23.51], [4.94, 7.06, 24.21], [4.94, 8.02, 24.39], [6.38, 0.56, 6.56], [6.38, 1.53, 6.53], [7.79, 4.17, 7.56], [6.38, 3.04, 7.97], [7.79, 0.9, 9.01], [6.38, 1.98, 9.48], [7.79, 3.99, 10.01], [7.79, 3.04, 10.33], [6.38, 1.31, 11.35], [6.38, 0.37, 11.69], [7.79, 2.38, 12.18], [6.38, 3.46, 12.7], [7.79, 1.28, 13.68], [6.38, 0.2, 14.19], [7.79, 2.55, 14.68], [7.79, 3.49, 15.03], [6.38, 0.87, 16.04], [6.38, 1.81, 16.38], [7.79, 4.16, 16.87], [6.38, 3.08, 17.39], [7.79, 0.9, 18.36], [6.38, 1.98, 18.88], [7.79, 3.99, 19.37], [7.79, 3.05, 19.72], [6.38, 1.31, 20.74], [6.38, 0.36, 21.04], [7.8, 2.36, 21.61], [6.39, 3.45, 22.08], [7.78, 1.24, 23.1], [6.35, 0.17, 23.51], [7.89, 3.06, 25.06], [7.84, 3.87, 24.53], [6.38, 4.92, 6.56], [6.38, 5.89, 6.53], [7.79, 8.53, 7.56], [6.38, 7.4, 7.97], [7.79, 5.26, 9.01], [6.38, 6.34, 9.48], [7.79, 8.35, 10.01], [7.79, 7.4, 10.33], [6.38, 5.67, 11.35], [6.38, 4.73, 11.69], [7.79, 6.74, 12.18], [6.38, 7.82, 12.7], [7.79, 5.64, 13.68], [6.38, 4.56, 14.19], [7.79, 6.91, 14.68], [7.79, 7.85, 15.03], [6.38, 5.23, 16.04], [6.38, 6.17, 16.38], [7.79, 8.52, 16.87], [6.38, 7.44, 17.39], [7.79, 5.26, 18.36], [6.38, 6.34, 18.88], [7.79, 8.35, 19.37], [7.79, 7.41, 19.72], [6.38, 5.66, 20.73], [6.39, 4.72, 21.04], [7.8, 6.74, 21.59], [6.38, 7.81, 22.07], [7.79, 5.68, 23.09], [6.39, 4.53, 23.54], [7.76, 7.12, 24.4], [7.75, 8.07, 24.66], [0.74, 4.57, 43.67], [6.69, 5.43, 43.88], [6.68, 5.44, 41.15], [0.73, 4.57, 41.04], [0.73, 4.57, 38.35], [6.68, 5.44, 38.35], [6.68, 5.44, 35.62], [0.73, 4.57, 35.62], [0.73, 4.57, 32.88], [6.68, 5.44, 32.88], [6.68, 5.51, 30.09], [0.69, 4.54, 30.18], [7.52, 8.06, 26.86], [6.64, 5.48, 27.27], [2.44, 1.08, 43.67], [8.39, 1.95, 43.88], [8.38, 1.95, 41.15], [2.43, 1.08, 41.04], [2.43, 1.08, 38.35], [8.38, 1.95, 38.35], [8.38, 1.95, 35.62], [2.43, 1.08, 35.62], [2.43, 1.08, 32.88], [8.38, 1.95, 32.88], [8.36, 1.9, 30.12], [2.41, 1.06, 30.18], [0.7, 4.55, 27.58], [8.4, 1.94, 27.18], [5.84, 2.82, 43.67], [3.29, 3.69, 43.88], [3.28, 3.7, 41.15], [5.83, 2.82, 41.04], [5.83, 2.83, 38.35], [3.28, 3.7, 38.35], [3.28, 3.7, 35.62], [5.83, 2.83, 35.62], [5.83, 2.83, 32.88], [3.28, 3.7, 32.88], [3.27, 3.69, 30.15], [5.86, 2.86, 30.16], [4.15, 6.33, 27.62], [3.25, 3.69, 27.49], [7.54, 8.05, 43.67], [4.99, 0.2, 43.88], [4.98, 0.21, 41.15], [7.53, 8.05, 41.04], [7.53, 8.06, 38.35], [4.98, 0.21, 38.35], [4.98, 0.21, 35.62], [7.53, 8.06, 35.62], [7.53, 8.06, 32.88], [4.98, 0.21, 32.88], [5.02, 0.23, 30.1], [7.53, 8.06, 30.12], [5.78, 2.88, 27.54], [4.97, 0.27, 27.38], [4.14, 6.31, 43.67], [1.59, 7.18, 43.88], [1.58, 7.19, 41.15], [4.13, 6.31, 41.04], [4.13, 6.31, 38.35], [1.58, 7.18, 38.35], [1.58, 7.18, 35.62], [4.13, 6.31, 35.62], [4.13, 6.31, 32.88], [1.58, 7.18, 32.88], [1.53, 7.17, 30.14], [4.11, 6.33, 30.2], [2.43, 1.05, 27.59], [1.58, 7.1, 27.39]], "largest_force_eV_per_A": 0.144}, "notes_on_the_results": {"warnings": ["The joined cell has rearranged, moving an atom of H in AlO₂H by 1.4 Å, and another search could end elsewhere."]}, "run_times": ["structure search with the learned potential PET-MAD and D3 (262 atoms): 1,065 s on 16 vCPUs (AMD EPYC).", "r²SCAN+rVV10 potentials and edges of a bulk crystal in our DFT code, 2 runs (2 to 16 atoms): 5 to 8 s each on 16 vCPUs (AMD EPYC).", "HSE06 band edges of a bulk crystal in our DFT code, 2 runs (2 to 16 atoms): 5 to 6 s each on 16 vCPUs (AMD EPYC).", "r²SCAN+rVV10 relaxation of a slab in our DFT code, 3 runs (70 to 262 atoms): 134 to 1,308 s each on 16 vCPUs (Intel Xeon).", "r²SCAN+rVV10 single point of a slab in our DFT code, 3 runs (70 to 262 atoms): 159 to 474 s each on 16 vCPUs (Intel Xeon)."]}